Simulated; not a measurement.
{"title": "Zn (adatom) + Al (top layer) → Zn (top layer) + Al (adatom), on AlN(11-20)", "sort": "incorporation of an adatom", "process": "epitaxy on AlN from the vapour, or its doping, pretreatment or contamination", "equation": "Zn (adatom) + Al (top layer) → Zn (top layer) + Al (adatom)", "surface": "AlN(11-20): the unreconstructed a-plane. It is clean.", "series": [{"series": "incorporation of an adatom, as the dopant changes (its sublattice: cation sites; crystal: AlN; face: (11-20); cover: none)", "what_changes": "the dopant", "here": "Zn"}, {"series": "incorporation of an adatom, as the crystal changes (dopant: Zn; its sublattice: cation sites; face: (11-20); cover: none)", "what_changes": "the crystal", "here": "AlN"}, {"series": "incorporation of an adatom, as the face changes (dopant: Zn; its sublattice: cation sites; crystal: AlN; cover: none)", "what_changes": "the face", "here": "(11-20)"}], "method": {"slab": "The slab has 5 atomic layers, and was built at the bulk's r²SCAN+rVV10 lattice constants. Its lowest layer is held, as is the underside's ending of H. The top's reconstruction and cover were chosen, and weren't tested against others. For this record DFT relaxed all but the 32 held atoms of the slab's 97 (Al₄₀ZnN₄₀H₁₆), in a periodic cell of 10.75 by 9.95 Å at 90° (1.07 nm²) that is 22.5 Å high.", "dft": "Plane-wave PAW DFT in our DFT code, with a cutoff of 510 eV (around which the plane waves fade out), a 2×2 mesh of k-points shifted from Γ by 0.5 and 0.5 of a step, Gaussian smearing of 0.02 eV and a dipole correction. Structures were converged on r²SCAN+rVV10's own forces, to 0.03 eV/Å unless a doubt says otherwise, by our optimiser, in which a learned potential only chooses the next point. Each energy is then a single point with a search for lower electronic states, magnetic ones included. The values in HSE06-D3(BJ), rev-vdW-DF2, RPBE and ωB97M-V are such single points on r²SCAN+rVV10's structures, and not those methods' own minima or saddles. RPBE has no dispersion term, so can put a state that dispersion binds, as it does a large adsorbed molecule, far too high.", "search": "Where a state's sites or forms were searched, that was done with the potential PET-MAD (PET-MAD-S 1.6, learned from r²SCAN without spin), with D3(BJ) added. DFT relaxed the lowest few, and its lowest is given, passing over any that were seen to have split or swapped atoms. A lower form may exist."}, "known_errors": ["This sort of energy hasn't been checked against measurements.", "On our structures, mostly of non-metals, VASP's single points repeated 133 of r²SCAN+rVV10's barriers to 0.008 eV on average (1% of their mean size), and 159 reaction energies to 0.012 eV (1%). A finer k-mesh moved such values by under 0.01 eV on average (under 1%), and by 0.17 eV at most.", "Energies are electronic ones, extrapolated to no smearing, with no zero-point, thermal or entropy terms and no spin–orbit coupling. They hold for this slab and coverage, and the slab's size wasn't varied for this case."], "values": [{"quantity": "incorporation energy", "definition": "The change in energy as an adatom of Zn and one Al atom of the top layer swap roles, which is negative where that is favoured. Each adatom is in the lowest place that was found near the site, other than those in which it enters the lattice, which can be lower. No path between the two was calculated.", "eV": {"r²SCAN+rVV10": 1.93, "HSE06-D3(BJ)": 1.95, "rev-vdW-DF2": 1.9, "RPBE": 1.97, "ωB97M-V": 1.87}, "agreement": "The slab's 4 methods with dispersion agree on the sign, and span 0.08 eV, or 4% of r²SCAN+rVV10's value. RPBE, without dispersion, has the same sign as r²SCAN+rVV10."}], "states": {"about": "All of these are r²SCAN+rVV10's, unless a key names another method. An atom's number is its place in the cell, and a bonded neighbour is any atom within about 1.3 times the sum of the covalent radii, which at a saddle can be a mere contact. A slab's gap and edges are those of the whole thin slab at its k-points, surface states and underside included, so they aren't the material's own. Those points omit Γ, so they can overstate even the slab's gap, and serve only to compare states. The dipole is the whole cell's, and is positive where its positive end is on top.", "each": [{"state": "Zn as an adatom", "formula": "Al₄₀ZnN₄₀H₁₆", "forms_relaxed_by_dft": 2, "bonded_neighbours_Å": {"Zn97": "N11 2.10, Al13 2.52, Al29 3.02", "Al10": "N12 1.78, N7 1.80, N24 1.87"}, "bader_charges_e": {"Zn97": -0.05, "Al10": 2.44}, "gap_eV": {"r²SCAN+rVV10": 2.62, "HSE06-D3(BJ)": 3.09}, "band_edges_from_the_vacuum_eV": {"r²SCAN+rVV10": {"highest_filled": -5.04, "lowest_empty": -2.42}, "HSE06-D3(BJ)": {"highest_filled": -5.22, "lowest_empty": -2.12}}, "dipole_e_Å": 0.76, "positions_Å": "N7 4.48 4.34 13.47; Al10 6.10 5.09 13.34; N11 0.90 6.82 13.53; N12 6.26 6.86 13.50; Al13 4.56 7.55 13.53; N24 7.16 4.39 11.96; Al29 1.83 7.46 11.96; Zn97 2.50 7.03 14.88"}, {"state": "Zn in the top layer, and the Al atom that it displaced as an adatom nearby", "formula": "Al₄₀ZnN₄₀H₁₆", "forms_relaxed_by_dft": 5, "bonded_neighbours_Å": {"Al97": "N12 1.80, Al14 2.81, Al30 2.97, Zn10 2.94", "Zn10": "N7 1.89, N24 1.94, N12 2.05, Al97 2.94"}, "bader_charges_e": {"Al97": 0.84, "Zn10": 1.02}, "gap_eV": {"r²SCAN+rVV10": 2.42, "HSE06-D3(BJ)": 3.19}, "band_edges_from_the_vacuum_eV": {"r²SCAN+rVV10": {"highest_filled": -5.5, "lowest_empty": -3.08}, "HSE06-D3(BJ)": {"highest_filled": -5.96, "lowest_empty": -2.77}}, "dipole_e_Å": 0.89, "positions_Å": "N7 4.31 4.37 13.58; Zn10 6.10 4.95 13.37; N12 6.33 6.96 13.61; Al14 10.02 7.56 13.42; N24 7.22 4.38 11.89; Al30 7.20 7.48 11.95; Al97 7.66 6.96 14.83"}]}, "run_times": ["relaxations with the learned potential PET-MAD and D3(BJ), 2 runs (97 atoms): 78 to 134 s each on 8 vCPUs (AMD EPYC, Intel Xeon).", "r²SCAN+rVV10 relaxation in our DFT code, with the learned potential PET-MAD choosing the steps, 7 runs (97 atoms): 27 to 107 s each on 16 vCPUs (AMD EPYC, AMD EPYC 9755, Intel Xeon).", "r²SCAN+rVV10 single point in our DFT code, with a search for lower electronic states, 7 runs (97 atoms): 74 to 178 s each on 16 vCPUs (AMD EPYC, AMD EPYC 9755, Intel Xeon).", "rev-vdW-DF2 single point in our DFT code, with a search for lower electronic states, 2 runs (97 atoms): 98 to 100 s each on 16 vCPUs (AMD EPYC, AMD EPYC 9755).", "RPBE single point in our DFT code, with a search for lower electronic states, 2 runs (97 atoms): 58 to 141 s each on 16 vCPUs (AMD EPYC 9755, Intel Xeon).", "HSE06-D3(BJ) single point in our DFT code, with a search for lower electronic states, 2 runs (97 atoms): 247 to 280 s each on 16 vCPUs (AMD EPYC).", "ωB97M-V single point in our DFT code, with a search for lower electronic states, 2 runs (97 atoms): 1,473 to 1,804 s each on 16 vCPUs (AMD EPYC 9755, Intel Xeon)."]}